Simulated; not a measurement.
{"series": "Thermal ALD on IrSi(011) from Ir(CH2CHCH2)3", "what_changes": "the co-reactant", "about": "These values are gathered from the members' own records, and the series may have further members that aren't given here. A pair of members is compared in the methods that have both. The methods disagree on it if two put it in opposite orders, each by more than any stated margin, and it's otherwise too close to tell if one is within that margin. Signs are counted likewise. A percentage is null where the mean size is within the margin. Agreement between methods doesn't show that they're right.", "quantities": [{"quantity": "the width of the film's window of self-limited growth up to 400 °C, in K (25 for each temperature in it)", "methods_and_checks": ["Our own mean-field simulations of thermal ALD on one face of the film, every 25 °C from 50 to 650 °C, with rate constants from plane-wave DFT: rev-vdW-DF2's structures and vibrations, and each functional's single points. Doses are 10 Pa of the precursor for 2 s and 100 Pa of each co-reactant for 10 s. optB88-vdW is close kin to rev-vdW-DF2, and RPBE has no dispersion, which can give a molecule a false barrier to landing. The model has only the film's own surface and buries free carbon only where a quantity says so, so it can miss the decomposition that ends a real window. It assumes that by-products never return, so that an uphill cycle can run, that a dose of Si or B limits itself, and that just one layer of a compound film can react in a cycle, and mixes freely. It also assumes that H and a co-reactant's own species don't crowd the precursor's, though in DFT's layers they do. Many windows rest on that, so a note gives rev-vdW-DF2's value with shared crowding where it differs. Each cycle has its own list of steps, whose choice can change a carbon-bearing precursor's growth hundreds of times, and decide whether there is any. A full layer can jam, since a step's products need their whole size in it, which can give a false lack of growth. Growth can be very sensitive to those sizes: making one residue 7% smaller cut one cycle's a hundredfold, and giving fragments that differ only in H their own sizes, in place of one, moved some onsets by over 200 K, in several functionals alike. Growth counts as the film's where it's near its composition, the precursor doesn't go on depositing with its residues, and no one foreign solid stays favoured, with over one atom a nm² of its foreign elements on the face, through all the doses (in unlimited growth, the precursor's) of the last cycle, or of most of the last ones where they swing. One usually is after some dose, so a real film may be impure. Growth doesn't count as self-limited where a longer dose of the precursor, or of a co-reactant with Al or Zn, was found to raise the deposit steeply, to several layers. All four functionals put every checked deposition from a halide, a carbonyl or RuO4 too far uphill, by about half of its enthalpy's mean size, so a lack of growth, or etching, may be false even where they agree. This model missed our pass mark against published processes (70% of each outcome right, and temperatures within 50 K, better than guessing their median and 75% in order). So did an earlier version, whose cases guided its changes. It ran at its own doses, on flat faces, and is fitted to no case, but wasn't built blind to any. Growth counted, self-limited or not, at any temperature that the paper tried, unless one foreign solid stayed favoured. The figures are rev-vdW-DF2's. Its new cases are too few for a pass. Of 6 processes that grew the metal, it grew it in 3, but all of those are just old cases with one more dose. In 6 that grew an oxide or a nitride, it grew no metal, but nothing else either. For 7 precursors, its temperatures of decomposition were a mean 219 K from the published ones (42% of the absolute temperature; +162 K with its sign), or 120 K (23%; +40 K) if their carbon can become graphite, against 85 K for guessing their median. Many of the published ones are only upper bounds, and one is disputed. On the old cases, which are no test of the changes, it grew the metal in 19 of the 24 that did (RPBE in 4, and rev-vdW-DF2 in 2 if every adsorbate crowds every other), and wrongly in 3 of the 11 that didn't. It was off by 78 K (16%; +58 K) in 18 lowest reported temperatures of growth, against 47 K for guessing, and by 267 K (50%; +255 K) in 8 of decomposition, or 126 K (24%; +37 K) with graphite, against 86 K. Temperatures outside 50 to 650 °C count as those ends, and without graphite 9 of the 15 precursors didn't decompose below 650 °C. Most of the processes that grew the metal burn the ligands of Ru, Rh or Ir, and none confirms the model's growth from a chloride, or of a silicide or an aluminide. The model also missed our pass mark on published processes for Co, Cu, Ni, Pt, W and four nitrides, with no silicide or aluminide among them. They were listed beforehand, but the model was then changed after runs on closely related cycles, and a few weren't calculated. In rev-vdW-DF2 it grew the metal in 13 of 15 that did (7 if every adsorbate crowds every other, and 4 in RPBE), though two of those were only a Cu precursor's own decomposition. The count stayed at 13 until more of nitrogen's steps were added, which made it 14, but that came after these results had been seen, so the gain is no test. It grew the metal in just 2 of 12 more that had been set aside as poorer tests. It grew a conducting nitride in 2 of 10 that did, and only from 450 °C. Of 28 that gave an oxide, another nitride or nothing, it wrongly grew the conductor in 11 (4 with that crowding), and nothing in 14. With O₂ or O₃ as the only co-reactant, all 12 processes of Co, Cu, Ni and W really gave oxides, but it gave the metal in 7. It was off by a mean 122 K (23% of the absolute temperature; +89 K with its sign) in 11 lowest reported temperatures of growth, most of all on the nitrides, against 79 K for guessing their median. In 11 temperatures of decomposition, many only bounds and none on Cu or Ni, it was off by 264 K (51%; +264 K), or 135 K (26%; +84 K) with graphite, against 66 K. Those figures count as 650 °C the 2 that didn't grow below that, and the 7 that didn't decompose (1 with graphite)."], "members": [{"member": "Si2Cl6 and then H2", "note": "Any metal from the precursor by itself grows at this compound face's rates, though it would soon cover the face, so such growth may be false. The precursor's carbon has no sink in the model's main runs, so any that stays shuts the face, and limits the growth by assumption. A lack of deposition by the precursor alone, or a window's upper end, is therefore no sign that it's stable. In the other limit, if its carbon can also become graphite with no barrier, which may be too easy, the precursor alone first goes on depositing at 225 °C in rev-vdW-DF2. Only bare C atoms and chains become graphite, so any other fragments can jam the face, and delay that by over 100 K. Growth counts as self-limited at 225 °C in rev-vdW-DF2, though it's unlimited at a lower temperature. Only thresholds tell the two apart, so it may still rise in step with the dose.", "r²SCAN+rVV10": 0.0, "optB88-vdW": 0.0, "RPBE": 0.0}, {"member": "Si2H6", "note": "Any metal from the precursor by itself grows at this compound face's rates, though it would soon cover the face, so such growth may be false. The precursor's carbon has no sink in the model's main runs, so any that stays shuts the face, and limits the growth by assumption. A lack of deposition by the precursor alone, or a window's upper end, is therefore no sign that it's stable. In the other limit, if its carbon can also become graphite with no barrier, which may be too easy, the precursor alone first goes on depositing at 225 °C in rev-vdW-DF2. Only bare C atoms and chains become graphite, so any other fragments can jam the face, and delay that by over 100 K.", "r²SCAN+rVV10": 0.0, "optB88-vdW": 0.0, "RPBE": 0.0}, {"member": "Si3H8", "note": "Any metal from the precursor by itself grows at this compound face's rates, though it would soon cover the face, so such growth may be false. The precursor's carbon has no sink in the model's main runs, so any that stays shuts the face, and limits the growth by assumption. A lack of deposition by the precursor alone, or a window's upper end, is therefore no sign that it's stable. In the other limit, if its carbon can also become graphite with no barrier, which may be too easy, the precursor alone first goes on depositing at 225 °C in rev-vdW-DF2. Only bare C atoms and chains become graphite, so any other fragments can jam the face, and delay that by over 100 K.", "r²SCAN+rVV10": 0.0, "optB88-vdW": 0.0, "RPBE": 0.0}, {"member": "SiCl4 and then H2", "note": "Any metal from the precursor by itself grows at this compound face's rates, though it would soon cover the face, so such growth may be false. The precursor's carbon has no sink in the model's main runs, so any that stays shuts the face, and limits the growth by assumption. A lack of deposition by the precursor alone, or a window's upper end, is therefore no sign that it's stable. In the other limit, if its carbon can also become graphite with no barrier, which may be too easy, the precursor alone first goes on depositing at 225 °C in rev-vdW-DF2. Only bare C atoms and chains become graphite, so any other fragments can jam the face, and delay that by over 100 K. Growth counts as self-limited at 225 °C in rev-vdW-DF2, though it's unlimited at a lower temperature. Only thresholds tell the two apart, so it may still rise in step with the dose.", "r²SCAN+rVV10": 0.0, "optB88-vdW": 0.0, "RPBE": 0.0}, {"member": "SiH2Cl2", "note": "Any metal from the precursor by itself grows at this compound face's rates, though it would soon cover the face, so such growth may be false. The precursor's carbon has no sink in the model's main runs, so any that stays shuts the face, and limits the growth by assumption. A lack of deposition by the precursor alone, or a window's upper end, is therefore no sign that it's stable. In the other limit, if its carbon can also become graphite with no barrier, which may be too easy, the precursor alone first goes on depositing at 225 °C in rev-vdW-DF2. Only bare C atoms and chains become graphite, so any other fragments can jam the face, and delay that by over 100 K.", "r²SCAN+rVV10": 0.0, "optB88-vdW": 0.0, "RPBE": 0.0}, {"member": "SiH2I2", "note": "Any metal from the precursor by itself grows at this compound face's rates, though it would soon cover the face, so such growth may be false. The precursor's carbon has no sink in the model's main runs, so any that stays shuts the face, and limits the growth by assumption. A lack of deposition by the precursor alone, or a window's upper end, is therefore no sign that it's stable. In the other limit, if its carbon can also become graphite with no barrier, which may be too easy, the precursor alone first goes on depositing at 225 °C in rev-vdW-DF2. Only bare C atoms and chains become graphite, so any other fragments can jam the face, and delay that by over 100 K. ", "r²SCAN+rVV10": 0.0, "optB88-vdW": 0.0, "RPBE": 0.0}, {"member": "SiH3CH3", "note": "Any metal from the precursor by itself grows at this compound face's rates, though it would soon cover the face, so such growth may be false. The precursor's carbon has no sink in the model's main runs, so any that stays shuts the face, and limits the growth by assumption. A lack of deposition by the precursor alone, or a window's upper end, is therefore no sign that it's stable. In the other limit, if its carbon can also become graphite with no barrier, which may be too easy, the precursor alone first goes on depositing at 225 °C in rev-vdW-DF2. Only bare C atoms and chains become graphite, so any other fragments can jam the face, and delay that by over 100 K.", "r²SCAN+rVV10": 0.0, "optB88-vdW": 0.0, "RPBE": 0.0}, {"member": "SiH3Cl", "note": "Any metal from the precursor by itself grows at this compound face's rates, though it would soon cover the face, so such growth may be false. The precursor's carbon has no sink in the model's main runs, so any that stays shuts the face, and limits the growth by assumption. A lack of deposition by the precursor alone, or a window's upper end, is therefore no sign that it's stable. In the other limit, if its carbon can also become graphite with no barrier, which may be too easy, the precursor alone first goes on depositing at 225 °C in rev-vdW-DF2. Only bare C atoms and chains become graphite, so any other fragments can jam the face, and delay that by over 100 K. ", "r²SCAN+rVV10": 0.0, "optB88-vdW": 0.0, "RPBE": 0.0}, {"member": "SiH3N(CH3)2", "note": "Any metal from the precursor by itself grows at this compound face's rates, though it would soon cover the face, so such growth may be false. The precursor's carbon has no sink in the model's main runs, so any that stays shuts the face, and limits the growth by assumption. A lack of deposition by the precursor alone, or a window's upper end, is therefore no sign that it's stable. In the other limit, if its carbon can also become graphite with no barrier, which may be too easy, the precursor alone first goes on depositing at 225 °C in rev-vdW-DF2. Only bare C atoms and chains become graphite, so any other fragments can jam the face, and delay that by over 100 K.", "r²SCAN+rVV10": 0.0, "optB88-vdW": 0.0, "RPBE": 0.0}, {"member": "SiH4", "note": "Any metal from the precursor by itself grows at this compound face's rates, though it would soon cover the face, so such growth may be false. The precursor's carbon has no sink in the model's main runs, so any that stays shuts the face, and limits the growth by assumption. A lack of deposition by the precursor alone, or a window's upper end, is therefore no sign that it's stable. In the other limit, if its carbon can also become graphite with no barrier, which may be too easy, the precursor alone first goes on depositing at 225 °C in rev-vdW-DF2. Only bare C atoms and chains become graphite, so any other fragments can jam the face, and delay that by over 100 K.", "r²SCAN+rVV10": 0.0, "optB88-vdW": 0.0, "RPBE": 0.0}, {"member": "SiH4 and then H2", "note": "Any metal from the precursor by itself grows at this compound face's rates, though it would soon cover the face, so such growth may be false. The precursor's carbon has no sink in the model's main runs, so any that stays shuts the face, and limits the growth by assumption. A lack of deposition by the precursor alone, or a window's upper end, is therefore no sign that it's stable. In the other limit, if its carbon can also become graphite with no barrier, which may be too easy, the precursor alone first goes on depositing at 225 °C in rev-vdW-DF2. Only bare C atoms and chains become graphite, so any other fragments can jam the face, and delay that by over 100 K.", "r²SCAN+rVV10": 0.0, "optB88-vdW": 0.0, "RPBE": 0.0}, {"member": "SiHCl3 and then H2", "note": "Any metal from the precursor by itself grows at this compound face's rates, though it would soon cover the face, so such growth may be false. The precursor's carbon has no sink in the model's main runs, so any that stays shuts the face, and limits the growth by assumption. A lack of deposition by the precursor alone, or a window's upper end, is therefore no sign that it's stable. In the other limit, if its carbon can also become graphite with no barrier, which may be too easy, the precursor alone first goes on depositing at 225 °C in rev-vdW-DF2. Only bare C atoms and chains become graphite, so any other fragments can jam the face, and delay that by over 100 K. Growth counts as self-limited at 225 °C in rev-vdW-DF2, though it's unlimited at a lower temperature. Only thresholds tell the two apart, so it may still rise in step with the dose.", "r²SCAN+rVV10": 0.0, "optB88-vdW": 0.0, "RPBE": 0.0}]}]}